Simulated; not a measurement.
{"series": "Wet etching by OH⁻, with 3 further water molecules: Si–NHSiH₃, with NH₂ or H on the centre", "what_changes": "the number of H groups on the centre", "about": "These values are gathered from the members' own records, and the series may have further members that aren't given here. A pair of members is compared in the methods that have both. The methods disagree on it if two put it in opposite orders, each by more than any stated margin, and it's otherwise too close to tell if one is within that margin. Signs are counted likewise. A percentage is null where the mean size is within the margin. Agreement between methods doesn't show that they're right.", "quantities": [{"quantity": "the free-energy barrier at 25 °C, in kJ/mol, as the largest rise from the separate reactants, their complex or an intermediate", "methods_and_checks": ["Each cluster is a free molecule, whose name gives the bond that breaks after a dash, or as atoms 1 and 2 of its SMILES, and one step's rate isn't a film's etch rate. The functionals' values are def2-TZVPD single points by PySCF 2.15.1, in SMD water unless another continuum is named, on B3LYP-D4's structures, which a learned potential proposed, and with B3LYP-D4's vibrations. Any CCSD(T) is Psi4 1.11's DLPNO, with MP2's correction to the basis limit and ωB97M-V's solvation. The separate reactants are the cluster alone, and the etchant with its waters, each at 1 mol/L but for water, which is pure. Every method's barrier is along the path whose top is the lowest found by ωB97M-V, though it may start from a minimum beside that path, and every method's highest free energy is on that same path, which needn't be the lowest by the other methods. These calculations missed their check against measurements. ωB97M-V's barriers are 13 kJ/mol (17%) off on average for molecules in water, and order 49 of 53 clearly different pairs rightly, but its differences are about as far off as the measured ones are large. Against films' etch rates it's 27 kJ/mol (30%) off for Si, Ge and their compounds, and 44 (54%) too low for metals' oxides. It orders only 24 of 35 clear pairs of films rightly, and wrongly makes nitride faster than silica in dilute HF, and Ge slower than Si in H₂O₂.", "Water's own path also runs in such a bath, so a barrier above water's doesn't mean that this etchant slows the step."], "members": [{"member": "Si(NH₂)₃–NHSiH₃", "note": "Associative.", "ωB97M-V": 66.9, "PBE0-D3(BJ)": 67.7, "r²SCAN-D4": 61.2, "LC-ωPBE-D3(BJ)": 69.7, "CCSD(T)": 69.2, "ωB97M-V in C-PCM": 77.7}, {"member": "SiH(NH₂)₂–NHSiH₃", "note": "Associative.", "ωB97M-V": 56.6, "PBE0-D3(BJ)": 56.3, "r²SCAN-D4": 51.5, "LC-ωPBE-D3(BJ)": 60.1, "CCSD(T)": 58.9, "ωB97M-V in C-PCM": 55.2}, {"member": "SiH₂(NH₂)–NHSiH₃", "note": "Associative.", "ωB97M-V": 49.5, "PBE0-D3(BJ)": 50.1, "r²SCAN-D4": 44.0, "LC-ωPBE-D3(BJ)": 54.4, "CCSD(T)": 56.3, "ωB97M-V in C-PCM": 47.1}, {"member": "SiH₃–NHSiH₃", "note": "Associative. Its record lists a doubt.", "ωB97M-V": 42.8, "PBE0-D3(BJ)": 45.4, "r²SCAN-D4": 38.5, "LC-ωPBE-D3(BJ)": 48.3, "CCSD(T)": 48.4, "ωB97M-V in C-PCM": 42.3}], "agreement": {"margin": 4.0, "all methods": {"on_each_member's_sign": {"agree": 4, "disagree": 0}, "on_each_pair's_order": {"agree": 5, "disagree": 0, "too_close_to_tell": 1}}, "PBE0-D3(BJ) against ωB97M-V": {"on_each_member's_sign": {"agree": 4, "disagree": 0}, "on_each_pair's_order": {"agree": 6, "disagree": 0}, "mean_difference": 0.925, "mean_absolute_difference_as_percent_of_the_mean_size": 2.0, "mean_absolute_difference_in_changes_between_members_as_percent_of_their_mean_size": 11.2}, "r²SCAN-D4 against ωB97M-V": {"on_each_member's_sign": {"agree": 4, "disagree": 0}, "on_each_pair's_order": {"agree": 6, "disagree": 0}, "mean_difference": -5.15, "mean_absolute_difference_as_percent_of_the_mean_size": 9.5, "mean_absolute_difference_in_changes_between_members_as_percent_of_their_mean_size": 5.8}, "LC-ωPBE-D3(BJ) against ωB97M-V": {"on_each_member's_sign": {"agree": 4, "disagree": 0}, "on_each_pair's_order": {"agree": 6, "disagree": 0}, "mean_difference": 4.17, "mean_absolute_difference_as_percent_of_the_mean_size": 7.7, "mean_absolute_difference_in_changes_between_members_as_percent_of_their_mean_size": 12.0}, "CCSD(T) against ωB97M-V": {"on_each_member's_sign": {"agree": 4, "disagree": 0}, "on_each_pair's_order": {"agree": 5, "disagree": 0, "too_close_to_tell": 1}, "mean_difference": 4.25, "mean_absolute_difference_as_percent_of_the_mean_size": 7.9, "mean_absolute_difference_in_changes_between_members_as_percent_of_their_mean_size": 21.2}, "ωB97M-V in C-PCM against ωB97M-V": {"on_each_member's_sign": {"agree": 4, "disagree": 0}, "on_each_pair's_order": {"agree": 6, "disagree": 0}, "mean_difference": 1.62, "mean_absolute_difference_as_percent_of_the_mean_size": 7.0, "mean_absolute_difference_in_changes_between_members_as_percent_of_their_mean_size": 51.0}}}, {"quantity": "the path's highest free energy above the separate reactants at 25 °C, in kJ/mol", "methods_and_checks": ["Each cluster is a free molecule, whose name gives the bond that breaks after a dash, or as atoms 1 and 2 of its SMILES, and one step's rate isn't a film's etch rate. The functionals' values are def2-TZVPD single points by PySCF 2.15.1, in SMD water unless another continuum is named, on B3LYP-D4's structures, which a learned potential proposed, and with B3LYP-D4's vibrations. Any CCSD(T) is Psi4 1.11's DLPNO, with MP2's correction to the basis limit and ωB97M-V's solvation. The separate reactants are the cluster alone, and the etchant with its waters, each at 1 mol/L but for water, which is pure. Every method's barrier is along the path whose top is the lowest found by ωB97M-V, though it may start from a minimum beside that path, and every method's highest free energy is on that same path, which needn't be the lowest by the other methods. These calculations missed their check against measurements. ωB97M-V's barriers are 13 kJ/mol (17%) off on average for molecules in water, and order 49 of 53 clearly different pairs rightly, but its differences are about as far off as the measured ones are large. Against films' etch rates it's 27 kJ/mol (30%) off for Si, Ge and their compounds, and 44 (54%) too low for metals' oxides. It orders only 24 of 35 clear pairs of films rightly, and wrongly makes nitride faster than silica in dilute HF, and Ge slower than Si in H₂O₂.", "Water's own path also runs in such a bath, so a barrier above water's doesn't mean that this etchant slows the step."], "members": [{"member": "Si(NH₂)₃–NHSiH₃", "ωB97M-V": 66.9, "PBE0-D3(BJ)": 67.7, "r²SCAN-D4": 61.2, "LC-ωPBE-D3(BJ)": 69.7, "CCSD(T)": 69.2, "ωB97M-V in C-PCM": 77.7}, {"member": "SiH(NH₂)₂–NHSiH₃", "ωB97M-V": 56.6, "PBE0-D3(BJ)": 56.3, "r²SCAN-D4": 51.5, "LC-ωPBE-D3(BJ)": 60.1, "CCSD(T)": 58.9, "ωB97M-V in C-PCM": 55.2}, {"member": "SiH₂(NH₂)–NHSiH₃", "ωB97M-V": 49.5, "PBE0-D3(BJ)": 50.1, "r²SCAN-D4": 44.0, "LC-ωPBE-D3(BJ)": 54.4, "CCSD(T)": 56.3, "ωB97M-V in C-PCM": 47.1}, {"member": "SiH₃–NHSiH₃", "ωB97M-V": 42.8, "PBE0-D3(BJ)": 45.4, "r²SCAN-D4": 38.5, "LC-ωPBE-D3(BJ)": 48.3, "CCSD(T)": 48.4, "ωB97M-V in C-PCM": 42.3}], "agreement": {"margin": 4.0, "all methods": {"on_each_member's_sign": {"agree": 4, "disagree": 0}, "on_each_pair's_order": {"agree": 5, "disagree": 0, "too_close_to_tell": 1}}, "PBE0-D3(BJ) against ωB97M-V": {"on_each_member's_sign": {"agree": 4, "disagree": 0}, "on_each_pair's_order": {"agree": 6, "disagree": 0}, "mean_difference": 0.925, "mean_absolute_difference_as_percent_of_the_mean_size": 2.0, "mean_absolute_difference_in_changes_between_members_as_percent_of_their_mean_size": 11.2}, "r²SCAN-D4 against ωB97M-V": {"on_each_member's_sign": {"agree": 4, "disagree": 0}, "on_each_pair's_order": {"agree": 6, "disagree": 0}, "mean_difference": -5.15, "mean_absolute_difference_as_percent_of_the_mean_size": 9.5, "mean_absolute_difference_in_changes_between_members_as_percent_of_their_mean_size": 5.8}, "LC-ωPBE-D3(BJ) against ωB97M-V": {"on_each_member's_sign": {"agree": 4, "disagree": 0}, "on_each_pair's_order": {"agree": 6, "disagree": 0}, "mean_difference": 4.17, "mean_absolute_difference_as_percent_of_the_mean_size": 7.7, "mean_absolute_difference_in_changes_between_members_as_percent_of_their_mean_size": 12.0}, "CCSD(T) against ωB97M-V": {"on_each_member's_sign": {"agree": 4, "disagree": 0}, "on_each_pair's_order": {"agree": 5, "disagree": 0, "too_close_to_tell": 1}, "mean_difference": 4.25, "mean_absolute_difference_as_percent_of_the_mean_size": 7.9, "mean_absolute_difference_in_changes_between_members_as_percent_of_their_mean_size": 21.2}, "ωB97M-V in C-PCM against ωB97M-V": {"on_each_member's_sign": {"agree": 4, "disagree": 0}, "on_each_pair's_order": {"agree": 6, "disagree": 0}, "mean_difference": 1.62, "mean_absolute_difference_as_percent_of_the_mean_size": 7.0, "mean_absolute_difference_in_changes_between_members_as_percent_of_their_mean_size": 51.0}}}]}